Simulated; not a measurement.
{"series": "Interstitial O at the dislocations of Nb", "what_changes": "the dislocation", "about": "These values are gathered from the members' own records, and the series may have further members that aren't given here. A pair of members is compared in the methods that have both. The methods disagree on it if two put it in opposite orders, each by more than any stated margin, and it's otherwise too close to tell if one is within that margin. Signs are counted likewise. A percentage is null where the mean size is within the margin. Agreement between methods doesn't show that they're right.", "quantities": [{"quantity": "the binding energy at the best place found, in eV (positive for attraction)", "methods_and_checks": ["Plane-wave PAW DFT, on periodic arrays of dislocations 1 to 4 nm apart. PBEsol relaxed the structures, or RPBE those of Fe, Co and Ni, and the other methods are single points. This kind of calculation narrowly missed its check against measurements. r²SCAN gave 9 of 13 bindings within a factor of 1.5 (median error 18%), while H in Al, N in Fe, O in Ta and Ag in Al were 36 to 70% too weak. Differences between like cases had 13 of 16 signs right, but a median error of 53%, where 50% was allowed. That covers only the hosts Al, Fe, Ni, Cu, Ag, Ta and W."], "members": [{"member": "1/2⟨111⟩ edge dislocation", "PBEsol": 0.25, "r²SCAN": 0.16, "RPBE": 0.22}, {"member": "1/2⟨111⟩ screw dislocation", "PBEsol": 0.11, "r²SCAN": 0.08, "RPBE": 0.12}, {"member": "1/2⟨111⟩ 71° mixed dislocation", "PBEsol": 0.2, "r²SCAN": 0.13, "RPBE": 0.18}], "agreement": {"margin": 0.03, "all methods": {"on_each_member's_sign": {"agree": 3, "disagree": 0}, "on_each_pair's_order": {"agree": 2, "disagree": 0, "too_close_to_tell": 1}}, "r²SCAN against PBEsol": {"on_each_member's_sign": {"agree": 3, "disagree": 0}, "on_each_pair's_order": {"agree": 2, "disagree": 0, "too_close_to_tell": 1}, "mean_difference": -0.0633, "mean_absolute_difference_as_percent_of_the_mean_size": 33.9, "mean_absolute_difference_in_changes_between_members_as_percent_of_their_mean_size": 42.9}, "RPBE against PBEsol": {"on_each_member's_sign": {"agree": 3, "disagree": 0}, "on_each_pair's_order": {"agree": 3, "disagree": 0}, "mean_difference": -0.0133, "mean_absolute_difference_as_percent_of_the_mean_size": 10.7, "mean_absolute_difference_in_changes_between_members_as_percent_of_their_mean_size": 28.6}}}]}